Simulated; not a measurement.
{"material": "Pm-3m Ba₃SnO(100) on Cmm2 V₂MoO₈(010)", "family": "metals on semiconductors and insulators", "design": {"substrate": "V2MoO8", "film": "Ba3SnO", "fit": 1}, "method": "One abrupt interface between two stoichiometric slabs in vacuum, at 0 K, with the film strained to the substrate. Indices are on the axes of each space group's standard setting. Each crystal was relaxed beforehand in r²SCAN+rVV10 in VASP. The learned potential PET-MAD ranked its faces and endings, and with D3 chose the arrangement, and but for magnetic metals and some other magnets set the film's thinning and inner displacements and each slab's far face, which DFT holds as they are. r²SCAN+rVV10 in our DFT code (PAW, 480 eV, dipole correction) relaxed up to 6 Å on each side of the interface, and the same atoms of each slab alone, for up to three pairs of endings. The values are those of the pair with the highest work of separation less the cost of its two cuts, which is the potential's less what the bare slabs gain in DFT. Band edges are those of the unstrained bulk crystals in HSE06, plus any spin–orbit shift from r²SCAN in VASP, lined up by the atoms' potentials in each slab's middle, and followed to the interface along any field there.", "check_against_measurements": {"summary": "The barriers were compared with published measurements on 249 pairs, whatever face was measured and with a pair's two barriers related by its measured gap, and were 0.45 eV off for electrons and 0.53 for holes (root mean square), with the largest misses on wide gaps. Their differences between two substrates under one metal beat predicting none, though for electrons only narrowly without the gaps of over 5 eV, but those between two metals on one substrate didn't: they were 0.44 eV off against 0.38, though 70% of those measured at 0.2 eV or more had the right sign. The works were compared with those of 62 pairs, mostly from liquid drops on ceramics or glass and then raised by 28% (the median by which the solid metals' calculated surface energies exceed their liquids' measured surface tensions), and were 0.76 J/m² too high on average, most of all on nitrides, SiC and diamond, and their differences were worse than predicting none (1.04 against 0.54 J/m²). The dipole is unchecked. Where two metals' barriers were calculated to differ by 0.65 eV or more, the measured difference was typically a third of that, so a ranking of metals is the calculation's, and may not hold in real contacts. The 25 electron barriers that were calculated at 0.6 eV or less, with 1.5 eV or more for holes, were 0.5 eV too low on average. About a fifth of the library was added after this comparison: most of its magnets, ordered alloys and semimetals, every crystal of over 24 atoms, and those with Pr, Nd or a noble gas. Eleven electron barriers with those metals, seven of them Cr's, were then 0.77 eV off, or 0.43 without Cr on BN, which was 2.2 eV too low. Three more were stopped unfinished.", "properties": {"electron barrier": {"bar": "missed, with an error in a change of substrate of 0.63 eV, against a bar of 0.40 and 1.31 for predicting no change", "least_change_taken_as_resolved": "0.65 eV"}, "hole barrier": {"bar": "missed, with an error in a change of substrate of 0.80 eV, against a bar of 0.40 and 1.71 for predicting no change", "least_change_taken_as_resolved": "0.8 eV"}}, "failed": {"a barrier's change between two metals on one substrate": "an error of 0.44 eV, against a bar of 0.40 and 0.38 for predicting no change", "work of separation": "an error in a change of 1.04 J/m², against a bar of 0.45 and 0.54 for predicting no change"}}, "known_limit": "Against measurements of liquid metals on crystals with a gap, this method's works of separation did worse than predicting no change. They are those of ideal, clean faces, and can be many times the measured ones, above all on diamond, SiC and nitrides. Our DFT code often warns that a k-mesh, which is shifted off Γ, lacks the crystal's symmetry. For 107 bulk crystals with that warning, the HSE06 gaps were within 0.1 eV of VASP's. Its effect on the slabs is untested.", "warnings": ["Nothing tests how far the two crystals would react in time, or whether this interface could be grown. Other faces, endings or oxygen contents can give very different values."], "caution": "Some of these results are doubtful; see the notes after them.", "substrate": {"formula": "V2MoO8", "space_group": "Cmm2", "lattice_lengths_A": [3.654, 19.198, 3.999], "face": "(010)", "cells_in_the_ending": 1, "outer_planes_before_relaxing": "O, VO at 0.4 Å, O at 2.1 Å", "on_the_relaxed_bare_face": "each element's outermost atom lies at a depth of 0.0 Å for O, 1.0 Å for V and 4.5 Å for Mo", "hse06_gap_eV": 1.95, "r2scan_rvv10_gap_without_spin_orbit_coupling_eV": 1.01, "spin_orbit_coupling_included": true, "bare_ionisation_energy_eV": 9.14, "bare_electron_affinity_eV": 7.2}, "film": {"formula": "Ba3SnO", "space_group": "Pm-3m", "lattice_lengths_A": [5.438, 5.438, 5.438], "face": "(100)", "cells_in_the_ending": 1, "outer_planes_before_relaxing": "Ba₂O, BaSn at 2.7 Å", "on_the_relaxed_bare_face": "each element's outermost atom lies at a depth of 0.0 Å for Ba, 0.2 Å for O and 2.7 Å for Sn", "note": "The lattice lengths are the unstrained crystal's, and the bare levels the strained film's.", "bare_work_function_eV": 2.62}, "fit": "1 cell of Ba₃SnO(100) on 2 of V₂MoO₈(010), with [001] along [10-1], in 29.2 Å² and 81 atoms; the film is strained by +4.0% and −5.0% in the plane and +0.4% along its normal", "values": {"electron_barrier_eV": -0.14, "hole_barrier_eV": 2.08, "work_of_separation_J_per_m2": 3.13, "shortest_distance_across_A": 2.57, "interface_dipole_eV": -4.44}, "standard_errors": {"electron_barrier_eV": 0.2, "hole_barrier_eV": 0.2, "interface_dipole_eV": 0.2}, "definitions": {"electron_barrier_eV": "The substrate's conduction edge less the Fermi level.", "hole_barrier_eV": "The Fermi level less the substrate's valence edge.", "work_of_separation_J_per_m2": "The energy to part the interface into two relaxed slabs, with the film still strained.", "shortest_distance_across_A": "The shortest distance between an atom of the substrate and one of the film.", "interface_dipole_eV": "How far joining raises the film's levels against the substrate's, from where a common vacuum level puts them.", "standard_errors": "Rough allowances for tied endings, a field in a slab, charge in r²SCAN's bands or a semimetal's gap on the k-mesh. They aren't statistical, and leave out the method's own error."}, "search": ["the learned potential PET-MAD, with D3's dispersion, relaxed 32 placings of 2 pairs of endings, and has a work of separation of 2.96 J/m² for this one", "V₂MoO₈ ends, before relaxing and in one cell of its face, in O, VO at 0.4 Å, O at 2.1 Å", "Ba₃SnO ends, before relaxing and in one cell of its face, in Ba₂O, BaSn at 2.7 Å"], "other_endings": ["in the same DFT with Ba₃SnO ending in BaSn, Ba₂O at 2.7 Å, which ranks 1.35 J/m² behind: electron barrier −0.12 eV, hole barrier 2.06 eV, dipole −4.06 eV and work of separation 1.78 J/m², with a bare work function of 3.02 eV for Ba₃SnO and Sn–O nearest across (its joined cell's furthest atom, of O, moved 2.31 Å; less sure, for charge in r²SCAN's own bands, a negative barrier, states deep in a bare slab's gap, a rearranged joined cell, a rearranged bare slab and the start of a reaction or of mixing)"], "bonding": "shortest distance across 2.57 Å (Ba–O, the film's atom first); contacts within 1.17 times their covalent radii and 0.7 Å of both atoms' shortest: Ba–O 27.4 per nm² at 2.57–3.18 Å", "structure": {"cell_A": [[3.654, 3.999, 0.0], [-3.654, 3.999, 0.0], [0.0, 0.0, 57.6]], "symbols": "O V O O Mo O O O O V O O V O O Mo O O O O V O O V O O Mo O O O O V O O V O O Mo O O O O V O O V O O Mo O O O O V O O V O O Mo O O O O V O Ba Sn Ba Ba O Ba Sn Ba Ba O Ba Sn Ba Ba O", "substrate_atoms": 66, "positions_from_the_learned_potential_A": [[1.7, 3.45, 6.98], [0.07, 7.78, 7.39], [-0.07, 1.37, 7.15], [-0.0, 3.6, 9.12], [-0.13, 3.91, 10.99], [-0.09, 1.61, 10.99], [1.77, 3.53, 11.0], [-0.0, 7.6, 12.86], [-0.0, 1.58, 14.58], [0.0, 3.97, 14.59], [1.83, 3.65, 14.99], [-0.0, 3.65, 16.57], [1.83, 3.97, 16.97], [-1.83, 5.58, 16.98], [1.83, 3.6, 18.7], [1.83, 3.9, 20.58], [-1.83, 5.6, 20.58], [-0.0, 3.53, 20.58], [1.83, 3.6, 22.46], [-1.83, 5.58, 24.18], [1.83, 3.97, 24.19], [-0.0, 3.65, 24.59], [1.83, 3.65, 26.17], [-0.0, 7.97, 26.57], [-0.0, 1.58, 26.58], [0.0, 3.6, 28.3], [0.04, 3.85, 30.13], [-0.36, 1.44, 30.28], [1.81, 3.16, 30.26], [-0.02, 7.59, 32.42], [0.03, 1.91, 34.42], [-0.01, 3.59, 33.76], [-0.13, 7.26, 35.37], [-1.95, 3.45, 6.98], [0.07, 3.78, 7.39], [-0.07, 5.37, 7.15], [-0.0, 7.6, 9.12], [3.52, 3.91, 10.99], [-0.09, 5.61, 10.99], [-1.88, 3.53, 11.0], [-0.0, 3.6, 12.86], [-0.0, 5.58, 14.58], [0.0, 7.97, 14.59], [-1.83, 3.65, 14.99], [-0.0, 7.65, 16.57], [-1.83, 3.97, 16.97], [1.83, 5.58, 16.98], [-1.83, 3.6, 18.7], [-1.83, 3.9, 20.58], [1.83, 5.6, 20.58], [-0.0, 7.53, 20.58], [-1.83, 3.6, 22.46], [1.83, 5.58, 24.18], [-1.83, 3.97, 24.19], [-0.0, 7.65, 24.59], [-1.83, 3.65, 26.17], [-0.0, 3.97, 26.57], [-0.0, 5.58, 26.58], [0.0, 7.6, 28.3], [-0.05, 7.78, 30.13], [0.34, 5.53, 30.27], [-1.83, 3.8, 30.26], [-0.03, 3.44, 32.12], [1.35, 4.44, 34.21], [-3.41, 4.16, 33.95], [-1.61, 4.23, 34.23], [-0.06, 3.74, 50.62], [-0.06, 7.75, 50.14], [-1.88, 5.75, 47.71], [1.77, 5.75, 47.71], [-0.06, 3.75, 47.86], [-0.06, 3.74, 44.99], [-0.06, 7.74, 44.99], [-1.89, 5.74, 42.26], [1.77, 5.74, 42.26], [-0.06, 3.74, 42.26], [-0.06, 3.73, 39.43], [-0.05, 7.74, 39.58], [-1.86, 5.75, 36.53], [1.79, 5.74, 36.43], [-0.07, 3.79, 36.99]], "relaxed_positions_A": [[1.7, 3.45, 6.98], [0.07, 7.78, 7.39], [-0.07, 1.37, 7.15], [-0.0, 3.6, 9.12], [-0.13, 3.91, 10.99], [-0.09, 1.61, 10.99], [1.77, 3.53, 11.0], [0.0, 7.6, 12.86], [0.0, 1.58, 14.58], [0.0, 3.97, 14.59], [1.83, 3.65, 14.99], [0.0, 3.65, 16.57], [1.83, 3.97, 16.97], [-1.83, 5.58, 16.98], [1.83, 3.6, 18.7], [1.83, 3.9, 20.58], [-1.83, 5.6, 20.58], [0.0, 3.53, 20.58], [1.83, 3.6, 22.46], [-1.83, 5.58, 24.18], [1.83, 3.97, 24.19], [0.0, 3.65, 24.59], [1.83, 3.65, 26.17], [0.0, 7.97, 26.57], [0.0, 1.58, 26.58], [0.0, 3.6, 28.3], [0.04, 3.83, 30.12], [-0.27, 1.51, 30.22], [1.83, 3.23, 30.22], [-0.01, 7.64, 32.33], [0.1, 1.9, 34.42], [0.0, 3.55, 33.71], [-0.17, 7.27, 35.33], [-1.95, 3.45, 6.98], [0.07, 3.78, 7.39], [-0.07, 5.37, 7.15], [-0.0, 7.6, 9.12], [3.52, 3.91, 10.99], [-0.09, 5.61, 10.99], [-1.88, 3.53, 11.0], [0.0, 3.6, 12.86], [0.0, 5.58, 14.58], [0.0, 7.97, 14.59], [-1.83, 3.65, 14.99], [0.0, 7.65, 16.57], [-1.83, 3.97, 16.97], [1.83, 5.58, 16.98], [-1.83, 3.6, 18.7], [-1.83, 3.9, 20.58], [1.83, 5.6, 20.58], [0.0, 7.53, 20.58], [-1.83, 3.6, 22.46], [1.83, 5.58, 24.18], [-1.83, 3.97, 24.19], [0.0, 7.65, 24.59], [-1.83, 3.65, 26.17], [0.0, 3.97, 26.57], [0.0, 5.58, 26.58], [0.0, 7.6, 28.3], [-0.04, 7.82, 30.14], [0.27, 5.52, 30.3], [-1.83, 3.75, 30.22], [-0.05, 3.36, 32.08], [1.29, 4.53, 34.13], [-3.4, 4.15, 33.9], [-1.61, 4.13, 34.22], [-0.03, 3.77, 50.6], [-0.03, 7.77, 50.13], [-1.85, 5.77, 47.7], [1.8, 5.77, 47.69], [-0.03, 3.77, 47.84], [-0.03, 3.77, 44.98], [-0.03, 7.76, 44.98], [-1.86, 5.77, 42.25], [1.8, 5.76, 42.25], [-0.03, 3.77, 42.25], [-0.03, 3.76, 39.41], [-0.03, 7.77, 39.64], [-1.85, 5.75, 36.53], [1.8, 5.77, 36.34], [-0.02, 3.77, 36.98]], "largest_force_eV_per_A": 0.064}, "notes_on_the_results": {"warnings": ["Alone, the slab of V₂MoO₈ has states deep in its gap, as a face that isn't fully reconstructed does. Its bare levels, the dipole and the work may therefore be far from a real surface's, and so may the line-up where the crystals hardly bond.", "The Fermi level has reached r²SCAN's own conduction band, whose carriers hold it back, so the barriers are less sure. The edges are read just behind the relaxed atoms.", "A negative barrier's size isn't reliable, since the edges were corrected after the charge had settled, and the k-mesh misses the band's extremum. It means that there is little or no barrier, and that the other is about the gap.", "Ba₃SnO has few states at its Fermi level, which its faces, strain or doping can therefore move, and it's calculated without spin–orbit coupling.", "The joined cell has rearranged, moving an atom of O in V₂MoO₈ by 2.0 Å, and another search could end elsewhere.", "Alone, the slab of V₂MoO₈ has rearranged, moving an atom of O by 1.7 Å. Its bare levels are that slab's, and the work is measured against it."]}, "run_times": ["structure search with the learned potential PET-MAD and D3 (81 atoms): 250 s on 16 vCPUs (AMD EPYC).", "r²SCAN+rVV10 potentials and edges of a bulk crystal in our DFT code (11 atoms): 14 s on 16 vCPUs (Intel Xeon).", "HSE06 band edges of a bulk crystal in our DFT code (11 atoms): 19 s on 16 vCPUs (Intel Xeon).", "r²SCAN+rVV10 relaxation of a slab in our DFT code, 2 runs (66 to 81 atoms): 224 to 435 s each on 16 vCPUs (Intel Xeon).", "r²SCAN+rVV10 single point of a slab in our DFT code, 2 runs (66 to 81 atoms): 125 to 351 s each on 60 vCPUs (Intel Xeon).", "r²SCAN+rVV10 relaxation of a slab in our DFT code, 3 runs (15 to 81 atoms): 75 to 3,067 s each on 16 vCPUs (AMD EPYC, Intel Xeon).", "r²SCAN+rVV10 single point of a slab in our DFT code, 2 runs (15 atoms): 78 to 159 s each on 16 vCPUs (AMD EPYC, Intel Xeon).", "r²SCAN+rVV10 single point of a slab in our DFT code (81 atoms): 1,657 s on 60 vCPUs (Intel Xeon)."]}